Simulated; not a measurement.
{"film": "amorphous In–Ga–Zn oxide (In:Ga:Zn = 2:1:1)", "defect": "one H in an oxygen vacancy", "series": "Single H atoms in oxygen vacancies in amorphous In–Ga–Zn oxide (In:Ga:Zn = 2:1:1), from site to site", "method": "Plane-wave PAW DFT in our DFT code, at the one k-point (¼, ¼, ¼) and at the film's own fixed lattice. r²SCAN found the structures, with the middle of a smooth cutoff at 330 eV in the searches and then at 540 eV. HSE06, DD-PBE0 and HISS are single points at those structures, at 510 eV. DD-PBE0 has 1/ε∞ = 0.267 of exact exchange, by the film's calculated ε∞, and HISS is a double range-separated hybrid. An even number of electrons was relaxed without spin, and then tested for a lower magnetic state in r²SCAN, but in the hybrids only at saddles with a narrow gap. \"HSE06, relaxed\" is no single point, but has each structure converged again in HSE06. At each charge DFT relaxed starting structures about the site, and for a full shell that stayed there a learned potential proposed more. The lowest form at the site was taken, which needn't be the lowest in the cell. Where hops were searched, it then settled, step by step, into any lower minimum that it reaches with its electrons kept, either over less than 0.2 eV or, if that minimum is no hop away, by a way no higher than its lowest hop. Values are for the settled form unless they say otherwise. Only forms with the H on metal were searched, and a hydroxyl beside trapped electrons may lie lower. Further electrons count as the defect's if a metal within 4.2 Å of the H has a good share of them, so their trap may be a new bond beside it. Some starts at −1 moved metals or an O by 1 to 3 Å to make room for one, and how fast such a form arises is unknown. The learned potential followed up only the first round of those starts, and only where that gave a new or lower form. A hop moves an O or H by over 1.5 Å to another site, or changes what an H is bonded to. It keeps any trapped electrons at every minimum and saddle on its way, and in r²SCAN has a barrier back of at least 0.15 eV. Its barrier is r²SCAN's highest saddle over the start, with no zero-point energy or correction for images. Where it has several, those within 0.1 eV of that one were tested too, and some lower ones, as where its prefactor is large. Its rate adds the waiting time over any of them that lengthens the wait by a quarter or more in some method. An untested one may still be the slowest. A rate is along that one way, and counts no time in any minimum but the start. A hop's end may fall further. A single hop may be undone, so these aren't the activation energies of diffusion. Climbing-image nudged elastic bands (NEBs) ran towards the likeliest neighbouring minima. A saddle was sought at each hump, and any that converged was relaxed down both sides, until saddles, or NEBs with no hump, joined the two ends, or a few rounds had run. The lowest hops found are given, with each sort of end in turn. Rates are from harmonic transition-state theory with quantum modes and no thermal expansion, times Skodje and Truhlar's tunnelling factor for a parabolic barrier. A prefactor is one saddle's rate divided by exp(−barrier/kT), so it includes the zero-point energy, which the barrier leaves out. Every method's rate has r²SCAN's prefactor, in which any other mode within 15 cm⁻¹ of zero counts as 15. The modes are the whole cell's, at the lower cutoff. Structures and charges are r²SCAN's. In, Ga and Zn count as bonded to O within 2.65, 2.35 and 2.5 Å, and to H within 2.45, 2.2 and 2.25. A bond to O is broken or made if it passes that by 0.15 Å on both sides. Coordinates are in Å from the O, the vacant site, the H or the middle of two H.", "film's_making": "The film is modelled by 8 cubic, periodic and stoichiometric cells of 171 atoms, with no surface and no hydrogen of their own. A learned potential cooled each from a melt, at 10 K/ps from 1,900 to 700 K, at no pressure. r²SCAN relaxed the cells to zero pressure, though a cube keeps a shear stress of about 1 GPa, and aged them: it put a vacancy (neutral, and +2) or a proton at each O, or a hydride beside each metal atom, relaxed, undid that and relaxed again, and kept any form that was over 0.04 eV lower with no O–O or metal–metal bond. A wider search can still find lower ones. A sputtered or ALD film isn't made so, and its structure may differ.", "known_errors": "At 34 sites r²SCAN's search was repeated with twice the effort and another seed. Of their 50 lowest barriers, 37 stayed within 0.05 eV. The rest moved by a median of 24%, and three several-fold, mostly as the defect began in another form. At the full cutoff and with opposite finite differences, 12 hops' r²SCAN prefactors moved by 0.08 of a decade (root mean square; 20%), but the harmonic approximation itself wasn't tested. Converged again in cells eight times as large, in r²SCAN at the lower cutoff, 61 barriers moved by 0.10 eV (root mean square; 12% of their mean), and most where the defect rearranges the film widely. Nine more had saddles whose filled level lay over r²SCAN's conduction edge or within 0.3 eV of it, and at least four of those ionised. Even with their electrons kept at the defect, the nine fell by 25% on average (17% in HSE06 at those structures), and two by over 75%. At the same structures, 31 r²SCAN barriers differed in VASP by 0.05 eV (root mean square; 6%). Against the RPA at the same structures, 36 barriers of defects with H were on average 12% lower in r²SCAN, and 7 to 8% in HSE06 and DD-PBE0, while HISS's scattered by 12%. For 24 of bare vacancies, the root mean square difference was 5% in HSE06 and DD-PBE0, 10% in r²SCAN and 14% in HISS.", "lab_check": "We found no measured barrier or rate that is known to be this defect's, so these values are unchecked. Models of films' anneals and transistors' drift that were built on like calculations have missed their tests against measurements.", "cell": {"atoms": "In36 Ga18 Zn18 O99", "side_Å": 13.01, "film's_density_g/cm³": 6.1}, "site": "cell 2, site 107 (In3Zn), an O that was chosen at random, apart from its cell's others", "charges": [{"charge": "+1", "start": {"vacant_O_site_in_the_perfect_film": {"its_metals_(and_how_many_O_each_has)": "Zn at 1.94 Å (4 O), In at 2.12 Å (6 O), In at 2.14 Å (6 O), In at 2.19 Å (6 O)", "Bader_charge_e": -1.28, "electron's_potential_energy_over_the_mean_at_O_eV": -0.26}, "hydrogen_is": "H on metal", "hydrogen": [{"nearest_O_Å": 2.645, "its_metals": "In at 1.83 Å (5 O), In at 2.18 Å (5 O), In at 2.44 Å (5 O)", "Bader_charge_e": -0.43}]}, "search": "51 relaxations at neighbouring places, 46 NEBs and 66 saddles", "hops": [{"hop": "from H on metal to a hydroxyl", "saddles_on_the_way": 6, "H_moves_Å": [2.25], "film's_change": {"furthest_move": "O by 1.57 Å", "move_over_0.5_Å": "6 O, 1 Ga and 2 Zn", "bonds_broken": "2 In–O, 1 Ga–O and 2 Zn–O", "bonds_made": "2 In–O, 1 Ga–O and 1 Zn–O"}, "saddle": {"its_unstable_mode_moves_most": "H", "hydrogen": [{"nearest_O_Å": 1.482, "its_metals": "In at 2.06 Å (5 O), In at 2.15 Å (5 O)", "Bader_charge_e": -0.07}], "imaginary_wavenumber_cm⁻¹": 1240}, "end": {"hydrogen_is": "a hydroxyl", "hydrogen": [{"nearest_O_Å": 0.98, "next_O_Å": 1.89, "between_those_O_Å": 2.86, "nearest_O's_metals": "In at 2.15 Å (6 O), In at 2.16 Å (5 O), Zn at 2.28 Å (4 O)", "Bader_charge_e": 0.6}], "trapped_electrons": {"of_the_highest_filled_level": "In with 5 O has 20% (and gains 0.64 e), In with 5 O has 9% (and gains 0.27 e), In with 5 O has 4% (and gains 0.16 e)", "closest_of_those_metals": "In–In at 2.97 Å, against 3.26 in the perfect film"}}, "end_over_the_start_eV": {"r²SCAN": -0.23, "HSE06": -0.25, "DD-PBE0": -0.21, "HISS": -0.06, "HSE06, relaxed": -0.24}, "barrier_eV": {"r²SCAN": 0.91, "HSE06": 0.93, "DD-PBE0": 0.97, "HISS": 1.12, "HSE06, relaxed": 0.93}, "barrier's_range_across_methods": {"eV": 0.21, "percent_of_their_mean": 22}, "zero-point_change_eV": -0.06, "rates": {"100 °C": {"prefactor_THz": 75.0, "log10_of_the_rate_per_second": {"r²SCAN": 1.6, "HSE06": 1.3, "DD-PBE0": 0.8, "HISS": -1.3, "HSE06, relaxed": 1.3}, "range_in_decades": 2.8, "H's_rate_over_D's": 3.5}, "250 °C": {"prefactor_THz": 28.0, "log10_of_the_rate_per_second": {"r²SCAN": 4.7, "HSE06": 4.5, "DD-PBE0": 4.1, "HISS": 2.7, "HSE06, relaxed": 4.5}, "range_in_decades": 2.0, "H's_rate_over_D's": 2.1}, "400 °C": {"prefactor_THz": 19.0, "log10_of_the_rate_per_second": {"r²SCAN": 6.5, "HSE06": 6.3, "DD-PBE0": 6.1, "HISS": 4.9, "HSE06, relaxed": 6.3}, "range_in_decades": 1.6, "H's_rate_over_D's": 1.8}}}, {"hop": "from H on metal to a hydroxyl", "saddles_on_the_way": 1, "H_moves_Å": [2.15], "film's_change": {"furthest_move": "O by 0.31 Å"}, "saddle": {"its_unstable_mode_moves_most": "H", "hydrogen": [{"nearest_O_Å": 1.447, "next_O_Å": 2.75, "between_those_O_Å": 3.22, "nearest_O's_metals": "Ga at 1.89 Å (4 O), In at 2.15 Å (5 O), In at 2.32 Å (7 O)", "its_metals": "In at 2.15 Å (5 O), In at 2.24 Å (5 O)", "Bader_charge_e": 0.04}], "atoms_within_3.5_Å_of_the_moving_H_xyz": "H 0.00 0.00 0.00; O 0.66 1.29 0.01; In 0.79 0.40 1.96; In -0.72 -1.98 0.76; O 0.23 -0.37 -2.72; In -2.89 0.27 0.23; Ga 2.28 1.66 -0.89; O -0.74 1.70 2.40; O -2.53 -0.26 -1.84; In -0.56 3.10 0.81; Ga -1.31 0.62 -2.92; O 3.07 -0.05 -1.15; O 0.01 -1.31 3.00; O 2.57 -1.27 1.64; O -0.08 -3.12 -1.16; O -2.59 -0.97 1.97; O -2.55 2.31 0.01; O -1.07 2.35 -2.33", "imaginary_wavenumber_cm⁻¹": 1440}, "end": {"hydrogen_is": "a hydroxyl", "hydrogen": [{"nearest_O_Å": 0.984, "next_O_Å": 2.01, "between_those_O_Å": 2.94, "nearest_O's_metals": "Ga at 1.91 Å (4 O), In at 2.27 Å (5 O), In at 2.40 Å (7 O)", "Bader_charge_e": 0.61}], "trapped_electrons": {"of_the_highest_filled_level": "In with 5 O has 20% (and gains 0.65 e), In with 5 O has 11% (and gains 0.34 e)", "closest_of_those_metals": "In–In at 2.84 Å, against 3.26 in the perfect film"}}, "end_over_the_start_eV": {"r²SCAN": -0.37, "HSE06": -0.38, "DD-PBE0": -0.35, "HISS": -0.16, "HSE06, relaxed": -0.39}, "barrier_eV": {"r²SCAN": 1.15, "HSE06": 1.21, "DD-PBE0": 1.25, "HISS": 1.48, "HSE06, relaxed": 1.21}, "barrier's_range_across_methods": {"eV": 0.33, "percent_of_their_mean": 27}, "zero-point_change_eV": -0.08, "rates": {"100 °C": {"prefactor_THz": 450.0, "log10_of_the_rate_per_second": {"r²SCAN": -0.9, "HSE06": -1.8, "DD-PBE0": -2.3, "HISS": -5.4, "HSE06, relaxed": -1.7}, "range_in_decades": 4.5, "H's_rate_over_D's": 6.1}, "250 °C": {"prefactor_THz": 88.0, "log10_of_the_rate_per_second": {"r²SCAN": 2.9, "HSE06": 2.2, "DD-PBE0": 1.9, "HISS": -0.4, "HSE06, relaxed": 2.3}, "range_in_decades": 3.2, "H's_rate_over_D's": 2.4}, "400 °C": {"prefactor_THz": 53.0, "log10_of_the_rate_per_second": {"r²SCAN": 5.1, "HSE06": 4.6, "DD-PBE0": 4.4, "HISS": 2.6, "HSE06, relaxed": 4.6}, "range_in_decades": 2.5, "H's_rate_over_D's": 1.9}}}, {"hop": "H moves among the metals", "saddles_on_the_way": 1, "H_moves_Å": [2.93], "film's_change": {"furthest_move": "O by 0.48 Å"}, "saddle": {"its_unstable_mode_moves_most": "H", "hydrogen": [{"nearest_O_Å": 2.389, "its_metals": "In at 2.05 Å (4 O)", "Bader_charge_e": -0.44}], "atoms_within_3.5_Å_of_the_moving_H_xyz": "H 0.00 0.00 0.00; In 2.03 -0.27 -0.10; O 1.47 0.03 1.88; O -1.56 -1.73 -0.86; In -0.34 1.69 1.82; In -2.11 -1.03 1.20; O 1.93 1.62 -1.21; O -0.52 -2.31 1.72; O -0.42 2.92 0.14; O -1.09 1.03 -2.62; Zn -1.49 -0.85 -2.54; O 1.89 -2.29 -0.92; O -1.19 0.00 2.90; In 0.14 -3.14 -0.16; Ga 0.41 -1.10 2.94; In 0.94 0.90 -2.96", "imaginary_wavenumber_cm⁻¹": 434}, "end": {"hydrogen_is": "H on metal", "hydrogen": [{"nearest_O_Å": 2.513, "its_metals": "In at 1.81 Å (4 O), In at 2.24 Å (5 O)", "Bader_charge_e": -0.42}]}, "end_over_the_start_eV": {"r²SCAN": 0.96, "HSE06": 0.97, "DD-PBE0": 0.97, "HISS": 1.03, "HSE06, relaxed": 0.98}, "barrier's_range_across_methods": {"eV": 0.13, "percent_of_their_mean": 10}, "zero-point_change_eV": -0.05, "rates": {"100 °C": {"prefactor_THz": 12.0, "log10_of_the_rate_per_second": {"r²SCAN": -4.8, "HSE06": -5.1, "DD-PBE0": -5.2, "HISS": -6.6, "HSE06, relaxed": -5.2}, "range_in_decades": 1.8, "H's_rate_over_D's": 1.9}, "250 °C": {"prefactor_THz": 8.5, "log10_of_the_rate_per_second": {"r²SCAN": 0.2, "HSE06": 0.0, "DD-PBE0": -0.1, "HISS": -1.1, "HSE06, relaxed": -0.1}, "range_in_decades": 1.3, "H's_rate_over_D's": 1.6}, "400 °C": {"prefactor_THz": 7.3, "log10_of_the_rate_per_second": {"r²SCAN": 2.9, "HSE06": 2.8, "DD-PBE0": 2.7, "HISS": 1.9, "HSE06, relaxed": 2.8}, "range_in_decades": 1.0, "H's_rate_over_D's": 1.5}}}]}], "note_on_the_runs": "A run of rough relaxations has up to four, with the time of all and the steps of the longest.", "run_times": ["rough r²SCAN relaxations of a search, in our DFT code, 18 runs (171 atoms): 220 to 506 s each on 8 vCPUs (AMD EPYC).", "rough r²SCAN bands, with their saddles and descents, in our DFT code, 46 runs (171 atoms): 219 to 1,531 s each on 8 vCPUs (AMD EPYC).", "r²SCAN saddle search and single point, in our DFT code, 3 runs (171 atoms): 323 to 428 s each on 8 vCPUs (AMD EPYC).", "single points in HSE06, DD-PBE0, HISS, with the search for lower states, in our DFT code, 5 runs (171 atoms): 39 to 53 s each on one H200.", "HSE06 saddle search and single point, in our DFT code, 3 runs (171 atoms): 33 to 46 s each on one H200.", "r²SCAN relaxation and single point, in our DFT code, 3 runs (171 atoms): 283 to 291 s each on 8 vCPUs (AMD EPYC).", "single points in HSE06, DD-PBE0, HISS, with the search for lower states, in our DFT code (171 atoms): 52 s on one H100.", "HSE06 relaxation and single point, in our DFT code, 3 runs (171 atoms): 23 to 29 s each on one H200.", "the whole cell's rough r²SCAN force constants, by finite differences, in our DFT code, 4 runs (171 atoms): 178 to 220 s each on one H200."]}